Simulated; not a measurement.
{"formula": "Y3Mg2Ni2", "space_group": "Cmmm", "property": "magnetic ground state among collinear orders", "method": {"name": "r²SCAN", "program": "dft", "known_error": "On metals with no moment on V to Ni or in an f shell in our tests, it told rightly whether a magnet has a net moment or is an antiferromagnet in 4 of 7, gave moments to 7 of 18 that have no magnetic order, and made weak magnets' moments several times too large. Its competing phases and elements may have used any of our builds. Put on one zero, their energies agreed within 0.13 meV per atom in nine of ten, but about one magnetic run in fifty ended in another state."}, "notes": ["The moments are spins alone, and a site's is that within a sphere whose radius is about 0.4 of its atom's shortest bond.", "A label such as Y1 counts that element's sites, in the structure's order."], "caution": "Some of these results are doubtful; see the notes after them.", "structure": {"cell": {"a": 3.856, "b": 22.291, "c": 3.727}, "sites": [["Y", "2a", 0, 0, 0], ["Y", "4i", 0, 0.1785, 0], ["Mg", "4j", 0, 0.4109, 0.5], ["Ni", "4j", 0, 0.2807, 0.5]], "relaxed_in": "r²SCAN", "starting_structure": "a guess, made by putting other elements into another crystal's structure, and relaxing or resizing it with learned potentials"}, "values": {"magnetic_order": "antiferromagnetic", "kind_of_order_is_decided_in_this_method": false, "net_moment_μB_per_formula_unit": 0.0, "site_moments_μB": {"Y1": [0.17, -0.17]}, "list_of_orders": [{"order": "the ground state's order (spins opposed in all of the Y1–Y1 pairs at 11.31 Å)", "energy_meV_per_magnetic_atom": -2.6}, {"order": "parallel spins", "energy_meV_per_magnetic_atom": 0}, {"order": "no moments", "energy_meV_per_magnetic_atom": 11.8}]}, "ground_state": {"method": "r²SCAN", "program": "dft", "energy_above_hull_meV_per_atom": 1}, "notes_on_the_results": {"notes": ["By their coarse meshes of k-points, the list's energies can be several meV off.", "The magnetic order is undecided, since the lowest states are too close to rank with confidence. One of them has a net moment of 0.4 μB per formula unit, and the values are for another. Spins are parallel out to 11.18 Å, and opposed in all of the Y1–Y1 pairs at 11.31 Å and in none at 11.57 Å. The spins form alternating (010) layers, 11.1 Å apart. DFT often gives a metal weak moments that the real one lacks, so this one's may not be real.", "This is the lowest state found from seven collinear starts. The list's distances and energies, per magnetic atom, are from rougher runs with fewer k-points, on the structure relaxed from parallel spins. With the full k-points, and relaxed only where that promised a gain, this state lies 2.3 meV per magnetic atom below parallel spins. Relaxing this order promised next to no gain, so its structure is the one to which the parallel start relaxed. The atoms that count as magnetic here are 1/3 of the Y."]}}